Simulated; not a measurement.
{"series": "Thermal ALD on Ni₂Al₃(10-11) from Ni(CO)4", "what_changes": "the co-reactant", "about": "These values are gathered from the members' own records, and the series may have further members that aren't given here. A pair of members is compared in the methods that have both. The methods disagree on it if two put it in opposite orders, each by more than any stated margin, and it's otherwise too close to tell if one is within that margin. Signs are counted likewise. A percentage is null where the mean size is within the margin. Agreement between methods doesn't show that they're right.", "quantities": [{"quantity": "the width of the film's window of self-limited growth up to 400 °C, in K (25 for each temperature in it)", "methods_and_checks": ["Our own mean-field simulations of thermal ALD on one face of the film, every 25 °C from 50 to 650 °C, with rate constants from plane-wave DFT: rev-vdW-DF2's structures and vibrations, and each functional's single points. Doses are 10 Pa of the precursor for 2 s and 100 Pa of each co-reactant for 10 s. optB88-vdW is close kin to rev-vdW-DF2, and RPBE has no dispersion, which can give a molecule a false barrier to landing. The model has only the film's own surface and buries free carbon only where a quantity says so, so it can miss the decomposition that ends a real window. It assumes that by-products never return, so that an uphill cycle can run, that a dose of Si or B limits itself, and that just one layer of a compound film can react in a cycle, and mixes freely. It also assumes that H and a co-reactant's own species don't crowd the precursor's, though in DFT's layers they do. Many windows rest on that, so a note gives rev-vdW-DF2's value with shared crowding where it differs. Each cycle has its own list of steps, whose choice can change a carbon-bearing precursor's growth hundreds of times, and decide whether there is any. A full layer can jam, since a step's products need their whole size in it, which can give a false lack of growth. Growth can be very sensitive to those sizes: making one residue 7% smaller cut one cycle's a hundredfold, and giving fragments that differ only in H their own sizes, in place of one, moved some onsets by over 200 K, in several functionals alike. Growth counts as the film's where it's near its composition, the precursor doesn't go on depositing with its residues, and no one foreign solid stays favoured, with over one atom a nm² of its foreign elements on the face, through all the doses (in unlimited growth, the precursor's) of the last cycle, or of most of the last ones where they swing. One usually is after some dose, so a real film may be impure. Growth doesn't count as self-limited where a longer dose of the precursor, or of a co-reactant with Al or Zn, was found to raise the deposit steeply, to several layers. All four functionals put every checked deposition from a halide, a carbonyl or RuO4 too far uphill, by about half of its enthalpy's mean size, so a lack of growth, or etching, may be false even where they agree. This model missed our pass mark against published processes (70% of each outcome right, and temperatures within 50 K, better than guessing their median and 75% in order). So did an earlier version, whose cases guided its changes. It ran at its own doses, on flat faces, and is fitted to no case, but wasn't built blind to any. Growth counted, self-limited or not, at any temperature that the paper tried, unless one foreign solid stayed favoured. The figures are rev-vdW-DF2's. Its new cases are too few for a pass. Of 6 processes that grew the metal, it grew it in 3, but all of those are just old cases with one more dose. In 6 that grew an oxide or a nitride, it grew no metal, but nothing else either. For 7 precursors, its temperatures of decomposition were a mean 219 K from the published ones (42% of the absolute temperature; +162 K with its sign), or 120 K (23%; +40 K) if their carbon can become graphite, against 85 K for guessing their median. Many of the published ones are only upper bounds, and one is disputed. On the old cases, which are no test of the changes, it grew the metal in 19 of the 24 that did (RPBE in 4, and rev-vdW-DF2 in 2 if every adsorbate crowds every other), and wrongly in 3 of the 11 that didn't. It was off by 78 K (16%; +58 K) in 18 lowest reported temperatures of growth, against 47 K for guessing, and by 267 K (50%; +255 K) in 8 of decomposition, or 126 K (24%; +37 K) with graphite, against 86 K. Temperatures outside 50 to 650 °C count as those ends, and without graphite 9 of the 15 precursors didn't decompose below 650 °C. Most of the processes that grew the metal burn the ligands of Ru, Rh or Ir, and none confirms the model's growth from a chloride, or of a silicide or an aluminide. The model also missed our pass mark on published processes for Co, Cu, Ni, Pt, W and four nitrides, with no silicide or aluminide among them. They were listed beforehand, but the model was then changed after runs on closely related cycles, and a few weren't calculated. In rev-vdW-DF2 it grew the metal in 13 of 15 that did (7 if every adsorbate crowds every other, and 4 in RPBE), though two of those were only a Cu precursor's own decomposition. The count stayed at 13 until more of nitrogen's steps were added, which made it 14, but that came after these results had been seen, so the gain is no test. It grew the metal in just 2 of 12 more that had been set aside as poorer tests. It grew a conducting nitride in 2 of 10 that did, and only from 450 °C. Of 28 that gave an oxide, another nitride or nothing, it wrongly grew the conductor in 11 (4 with that crowding), and nothing in 14. With O₂ or O₃ as the only co-reactant, all 12 processes of Co, Cu, Ni and W really gave oxides, but it gave the metal in 7. It was off by a mean 122 K (23% of the absolute temperature; +89 K with its sign) in 11 lowest reported temperatures of growth, most of all on the nitrides, against 79 K for guessing their median. In 11 temperatures of decomposition, many only bounds and none on Cu or Ni, it was off by 264 K (51%; +264 K), or 135 K (26%; +84 K) with graphite, against 66 K. Those figures count as 650 °C the 2 that didn't grow below that, and the 7 that didn't decompose (1 with graphite)."], "members": [{"member": "Al(C2H5)3", "note": "Any metal from the precursor by itself grows at this compound face's rates, though it would soon cover the face, so such growth may be false. The precursor's carbon has no sink in the model's main runs, so any that stays shuts the face, and limits the growth by assumption. A lack of deposition by the precursor alone, or a window's upper end, is therefore no sign that it's stable. In the other limit, if its carbon can also become graphite with no barrier, which may be too easy, the precursor alone first goes on depositing at 75 °C in rev-vdW-DF2. Only bare C atoms and chains become graphite, so any other fragments can jam the face, and delay that by over 100 K.", "rev-vdW-DF2": 0.0, "r²SCAN+rVV10": 0.0, "optB88-vdW": 0.0, "RPBE": 0.0}, {"member": "Al(CH3)2Cl and then H2", "note": "Any metal from the precursor by itself grows at this compound face's rates, though it would soon cover the face, so such growth may be false. The precursor's carbon has no sink in the model's main runs, so any that stays shuts the face, and limits the growth by assumption. A lack of deposition by the precursor alone, or a window's upper end, is therefore no sign that it's stable. In the other limit, if its carbon can also become graphite with no barrier, which may be too easy, the precursor alone first goes on depositing at 75 °C in rev-vdW-DF2. Only bare C atoms and chains become graphite, so any other fragments can jam the face, and delay that by over 100 K. ", "rev-vdW-DF2": 0.0, "r²SCAN+rVV10": 0.0, "optB88-vdW": 0.0, "RPBE": 0.0}, {"member": "Al(CH3)3", "note": "Any metal from the precursor by itself grows at this compound face's rates, though it would soon cover the face, so such growth may be false. The precursor's carbon has no sink in the model's main runs, so any that stays shuts the face, and limits the growth by assumption. A lack of deposition by the precursor alone, or a window's upper end, is therefore no sign that it's stable. In the other limit, if its carbon can also become graphite with no barrier, which may be too easy, the precursor alone first goes on depositing at 75 °C in rev-vdW-DF2. Only bare C atoms and chains become graphite, so any other fragments can jam the face, and delay that by over 100 K. Near or below the simulated amounts of C*, DFT's layers rebuild the face or react, so their saturation is unsure, and a real face may go on reacting.", "rev-vdW-DF2": 0.0, "r²SCAN+rVV10": 0.0, "optB88-vdW": 0.0, "RPBE": 0.0}, {"member": "Al(CH3)3 and then H2", "note": "Any metal from the precursor by itself grows at this compound face's rates, though it would soon cover the face, so such growth may be false. The precursor's carbon has no sink in the model's main runs, so any that stays shuts the face, and limits the growth by assumption. A lack of deposition by the precursor alone, or a window's upper end, is therefore no sign that it's stable. In the other limit, if its carbon can also become graphite with no barrier, which may be too easy, the precursor alone first goes on depositing at 75 °C in rev-vdW-DF2. Only bare C atoms and chains become graphite, so any other fragments can jam the face, and delay that by over 100 K. Near or below the simulated amounts of C*, DFT's layers rebuild the face or react, so their saturation is unsure, and a real face may go on reacting.", "rev-vdW-DF2": 0.0, "r²SCAN+rVV10": 0.0, "optB88-vdW": 0.0, "RPBE": 0.0}, {"member": "Al(CH3CH(CH2)CH3)3", "note": "Any metal from the precursor by itself grows at this compound face's rates, though it would soon cover the face, so such growth may be false. The precursor's carbon has no sink in the model's main runs, so any that stays shuts the face, and limits the growth by assumption. A lack of deposition by the precursor alone, or a window's upper end, is therefore no sign that it's stable. In the other limit, if its carbon can also become graphite with no barrier, which may be too easy, the precursor alone first goes on depositing at 75 °C in rev-vdW-DF2. Only bare C atoms and chains become graphite, so any other fragments can jam the face, and delay that by over 100 K.", "rev-vdW-DF2": 0.0, "r²SCAN+rVV10": 0.0, "optB88-vdW": 0.0, "RPBE": 0.0}, {"member": "Al(N(CH3)2)3 and then H2", "note": "Any metal from the precursor by itself grows at this compound face's rates, though it would soon cover the face, so such growth may be false. The precursor's carbon has no sink in the model's main runs, so any that stays shuts the face, and limits the growth by assumption. A lack of deposition by the precursor alone, or a window's upper end, is therefore no sign that it's stable. In the other limit, if its carbon can also become graphite with no barrier, which may be too easy, the precursor alone first goes on depositing at 75 °C in rev-vdW-DF2. Only bare C atoms and chains become graphite, so any other fragments can jam the face, and delay that by over 100 K. ", "rev-vdW-DF2": 0.0, "r²SCAN+rVV10": 0.0, "optB88-vdW": 0.0, "RPBE": 0.0}, {"member": "AlCl3 and then H2", "note": "Any metal from the precursor by itself grows at this compound face's rates, though it would soon cover the face, so such growth may be false. The precursor's carbon has no sink in the model's main runs, so any that stays shuts the face, and limits the growth by assumption. A lack of deposition by the precursor alone, or a window's upper end, is therefore no sign that it's stable. In the other limit, if its carbon can also become graphite with no barrier, which may be too easy, the precursor alone first goes on depositing at 75 °C in rev-vdW-DF2. Only bare C atoms and chains become graphite, so any other fragments can jam the face, and delay that by over 100 K.", "rev-vdW-DF2": 0.0, "r²SCAN+rVV10": 0.0, "optB88-vdW": 0.0, "RPBE": 0.0}, {"member": "AlH(CH3)2", "note": "Any metal from the precursor by itself grows at this compound face's rates, though it would soon cover the face, so such growth may be false. The precursor's carbon has no sink in the model's main runs, so any that stays shuts the face, and limits the growth by assumption. A lack of deposition by the precursor alone, or a window's upper end, is therefore no sign that it's stable. In the other limit, if its carbon can also become graphite with no barrier, which may be too easy, the precursor alone first goes on depositing at 75 °C in rev-vdW-DF2. Only bare C atoms and chains become graphite, so any other fragments can jam the face, and delay that by over 100 K. In r²SCAN+rVV10 the equations couldn't be integrated at some temperatures up to 400 °C, which count as giving no growth.", "rev-vdW-DF2": 0.0, "r²SCAN+rVV10": 0.0, "optB88-vdW": 0.0, "RPBE": 0.0}, {"member": "AlH3(N(CH3)3)", "note": "Any metal from the precursor by itself grows at this compound face's rates, though it would soon cover the face, so such growth may be false. The precursor's carbon has no sink in the model's main runs, so any that stays shuts the face, and limits the growth by assumption. A lack of deposition by the precursor alone, or a window's upper end, is therefore no sign that it's stable. In the other limit, if its carbon can also become graphite with no barrier, which may be too easy, the precursor alone first goes on depositing at 75 °C in rev-vdW-DF2. Only bare C atoms and chains become graphite, so any other fragments can jam the face, and delay that by over 100 K. In rev-vdW-DF2 at 300 to 400 °C a dose converts or removes nearly all of the main solid in the one layer within reach, so with a deeper reach it might go on. Near or below the simulated amounts of O*, DFT's layers rebuild the face or react, so their saturation is unsure, and a real face may go on reacting.", "rev-vdW-DF2": 0.0, "r²SCAN+rVV10": 0.0, "optB88-vdW": 0.0, "RPBE": 0.0}, {"member": "AlI3 and then H2", "note": "Any metal from the precursor by itself grows at this compound face's rates, though it would soon cover the face, so such growth may be false. The precursor's carbon has no sink in the model's main runs, so any that stays shuts the face, and limits the growth by assumption. A lack of deposition by the precursor alone, or a window's upper end, is therefore no sign that it's stable. In the other limit, if its carbon can also become graphite with no barrier, which may be too easy, the precursor alone first goes on depositing at 75 °C in rev-vdW-DF2. Only bare C atoms and chains become graphite, so any other fragments can jam the face, and delay that by over 100 K.", "rev-vdW-DF2": 0.0, "r²SCAN+rVV10": 0.0, "optB88-vdW": 0.0, "RPBE": 0.0}], "agreement": {"margin": 25.0, "all methods but RPBE": {"on_each_member's_sign": {"agree": 0, "disagree": 0, "too_close_to_tell": 10}, "on_each_pair's_order": {"agree": 0, "disagree": 0, "too_close_to_tell": 45}}, "all methods": {"on_each_member's_sign": {"agree": 0, "disagree": 0, "too_close_to_tell": 10}, "on_each_pair's_order": {"agree": 0, "disagree": 0, "too_close_to_tell": 45}}, "r²SCAN+rVV10 against rev-vdW-DF2": {"on_each_member's_sign": {"agree": 0, "disagree": 0, "too_close_to_tell": 10}, "on_each_pair's_order": {"agree": 0, "disagree": 0, "too_close_to_tell": 45}, "mean_difference": 0.0, "mean_absolute_difference_as_percent_of_the_mean_size": null, "mean_absolute_difference_in_changes_between_members_as_percent_of_their_mean_size": null}, "optB88-vdW against rev-vdW-DF2": {"on_each_member's_sign": {"agree": 0, "disagree": 0, "too_close_to_tell": 10}, "on_each_pair's_order": {"agree": 0, "disagree": 0, "too_close_to_tell": 45}, "mean_difference": 0.0, "mean_absolute_difference_as_percent_of_the_mean_size": null, "mean_absolute_difference_in_changes_between_members_as_percent_of_their_mean_size": null}, "RPBE against rev-vdW-DF2": {"on_each_member's_sign": {"agree": 0, "disagree": 0, "too_close_to_tell": 10}, "on_each_pair's_order": {"agree": 0, "disagree": 0, "too_close_to_tell": 45}, "mean_difference": 0.0, "mean_absolute_difference_as_percent_of_the_mean_size": null, "mean_absolute_difference_in_changes_between_members_as_percent_of_their_mean_size": null}}}]}